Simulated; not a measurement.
{"film": "amorphous In–Ga–Sn oxide (In:Ga:Sn = 1:1:1)", "defect": "one H in an oxygen vacancy", "series": "Single H atoms in oxygen vacancies in amorphous In–Ga–Sn oxide (In:Ga:Sn = 1:1:1), from site to site", "method": "Plane-wave PAW DFT in our DFT code, at the one k-point (¼, ¼, ¼) and at the film's own fixed lattice. r²SCAN found the structures, with the middle of a smooth cutoff at 330 eV in the searches and then at 540 eV. HSE06, DD-PBE0 and HISS are single points at those structures, at 510 eV. DD-PBE0 has 1/ε∞ = 0.269 of exact exchange, by the film's calculated ε∞, and HISS is a double range-separated hybrid. An even number of electrons was relaxed without spin, and then tested for a lower magnetic state in r²SCAN, but in the hybrids only at saddles with a narrow gap. \"HSE06, relaxed\" is no single point, but has each structure converged again in HSE06. At each charge DFT relaxed starting structures about the site, and for a full shell that stayed there a learned potential proposed more. The lowest form at the site was taken, which needn't be the lowest in the cell. Where hops were searched, it then settled, step by step, into any lower minimum that it reaches with its electrons kept, either over less than 0.2 eV or, if that minimum is no hop away, by a way no higher than its lowest hop. Values are for the settled form unless they say otherwise. Only forms with the H on metal were searched, and a hydroxyl beside trapped electrons may lie lower, as one did by 1.1 eV in r²SCAN in a cell of amorphous SnO₂. Further electrons count as the defect's if a metal within 4.2 Å of the H has a good share of them, so their trap may be a new bond beside it. Some starts at −1 moved metals, an O or the H by 1 to 3 Å to make room for one, and how fast such a form arises is unknown. The learned potential followed up only the first round of those starts, and only where that gave a new or lower form. A hop moves an O or H by over 1.5 Å to another site, or changes what an H is bonded to. It keeps any trapped electrons at every minimum and saddle on its way, and in r²SCAN has a barrier back of at least 0.15 eV. Its barrier is r²SCAN's highest saddle over the start, with no zero-point energy or correction for images. Where it has several, those within 0.1 eV of that one were tested too, and some lower ones, as where its prefactor is large. Its rate adds the waiting time over any of them that lengthens the wait by a quarter or more in some method. An untested one may still be the slowest. A rate is along that one way, and counts no time in any minimum but the start. A hop's end may fall further. A single hop may be undone, so these aren't the activation energies of diffusion. Climbing-image nudged elastic bands (NEBs) ran towards the likeliest neighbouring minima. A saddle was sought at each hump, and any that converged was relaxed down both sides, until saddles, or NEBs with no hump, joined the two ends, or a few rounds had run. The lowest hops found are given, with each sort of end in turn. Rates are from harmonic transition-state theory with quantum modes and no thermal expansion, times Skodje and Truhlar's tunnelling factor for a parabolic barrier. A prefactor is one saddle's rate divided by exp(−barrier/kT), so it includes the zero-point energy, which the barrier leaves out. Every method's rate has r²SCAN's prefactor, in which any other mode within 15 cm⁻¹ of zero counts as 15. The modes are the whole cell's, at the lower cutoff. Structures and charges are r²SCAN's. A metal counts as bonded to O and to H within 2.65 and 2.45 Å for In, 2.35 and 2.2 Å for Ga and 2.6 and 2.35 Å for Sn. A bond to O is broken or made if it passes that by 0.15 Å on both sides. Coordinates are in Å from the O, the vacant site, the H or the middle of two H.", "film's_making": "The film is modelled by 6 cubic and periodic cells of 152 atoms, with no surface and no hydrogen of their own. They're fully oxidised (In at +3, Ga at +3, Sn at +4), so no cation dopes them, and they have no carriers. A learned potential cooled each from a melt, at 30 K/ps from 1,900 to 700 K, at no pressure. Its cations began mixed at random, and cells so small can't show whether they would separate. r²SCAN relaxed the cells to zero pressure, though a cube keeps a shear stress, mostly of 1 to 2 GPa, and aged them: it put a vacancy (neutral, and +2) or a proton at each O, or a hydride beside each metal atom, relaxed, undid that and relaxed again, and kept forms that were over 0.04 eV lower with no O–O or metal–metal bond. A wider search can still find lower ones. A sputtered or ALD film isn't made so, and its structure may differ.", "known_errors": "A random sample of defects was repeated, across some tens of amorphous oxides of In or Sn with various other cations. At the same structures, 55 r²SCAN barriers differed in VASP by 0.04 eV (root mean square; 5% of their mean). Against the RPA at the same structures, 227 barriers differed by 14% of their mean in r²SCAN, 8% in HSE06, 7% in DD-PBE0 and 18% in HISS (root mean squares). On average r²SCAN's were 7% lower, and HISS's 7% higher. The following tests are of the same methods in amorphous In–Ga–Zn oxides, and not in this film. At 34 sites r²SCAN's search was repeated with twice the effort and another seed. Of their 50 lowest barriers, 37 stayed within 0.05 eV. The rest moved by a median of 24%, and three several-fold, mostly as the defect began in another form. At the full cutoff and with opposite finite differences, 12 hops' r²SCAN prefactors moved by 0.08 of a decade (root mean square; 20%), but the harmonic approximation itself wasn't tested. Converged again in cells eight times as large, in r²SCAN at the lower cutoff, 61 barriers moved by 0.10 eV (root mean square; 12% of their mean), and most where the defect rearranges the film widely. Nine more had saddles whose filled level lay over r²SCAN's conduction edge or within 0.3 eV of it, and at least four of those ionised. Even with their electrons kept at the defect, the nine fell by 25% on average (17% in HSE06 at those structures), and two by over 75%.", "lab_check": "Nothing that this method gives for defects in this film has been checked against measurements. Against six measured amorphous oxides with Sn or Mg, HSE06's gaps were on average 31% too narrow, and HISS's and DD-PBE0's 12 and 15% off (root mean squares). What follows is of the same method in oxides of In, Ga and Zn alone. We found no measured barrier or rate that is known to be this defect's, so these values are unchecked. Models of films' anneals and transistors' drift that were built on like calculations have missed their tests against measurements.", "cell": {"atoms": "In19 Ga19 Sn19 O95", "side_Å": 12.48, "film's_density_g/cm³": 6.24}, "site": "cell 3, site 88 (In2Sn2), an O that was chosen at random, apart from its cell's others", "charges": [{"charge": "+1", "start": {"vacant_O_site_in_the_perfect_film": {"its_metals_(and_how_many_O_each_has)": "Sn at 2.10 Å (6 O), Sn at 2.10 Å (6 O), In at 2.23 Å (6 O), In at 2.31 Å (6 O)", "Bader_charge_e": -1.31, "electron's_potential_energy_over_the_mean_at_O_eV": -0.44}, "hydrogen_is": "H on metal", "hydrogen": [{"nearest_O_Å": 2.278, "its_metals": "Sn at 1.74 Å (5 O), In at 2.37 Å (6 O)", "Bader_charge_e": -0.43}]}, "search": "36 relaxations at neighbouring places, 22 NEBs and 28 saddles", "ionising": "It can give electrons to the conduction band, as it becomes a hydroxyl. In r²SCAN the lowest such way found has its top 1.23 eV over the start. That is only an upper bound, and has no rate, since the band lies well over its true edge at this k-point.", "hops": [{"hop": "from H on metal to a hydroxyl", "saddles_on_the_way": 1, "H_moves_Å": [1.98], "film's_change": {"furthest_move": "O by 0.62 Å", "move_over_0.5_Å": "2 O", "bonds_broken": "1 Sn–O", "bonds_made": "1 In–O"}, "saddle": {"its_unstable_mode_moves_most": "H", "hydrogen": [{"nearest_O_Å": 1.305, "next_O_Å": 2.47, "between_those_O_Å": 2.71, "its_metals": "Sn at 1.89 Å (5 O), In at 2.42 Å (5 O)", "Bader_charge_e": 0.02}], "atoms_within_3.5_Å_of_the_moving_H_xyz": "H 0.00 0.00 0.00; O 0.57 1.04 -0.54; Sn 0.33 -1.67 0.82; In -0.88 0.64 -2.16; O 2.23 -0.53 0.91; In -0.31 2.43 0.82; Sn 2.56 0.74 -0.62; O -1.77 2.26 -0.79; O -1.67 -2.43 0.62; O 0.96 1.63 2.40; O 0.52 -0.66 -2.97; O 1.22 -2.72 -0.81; O 0.13 -1.20 2.86; O -2.17 -0.97 -2.00; Sn -3.01 -0.99 -0.08", "imaginary_wavenumber_cm⁻¹": 1138}, "end": {"hydrogen_is": "a hydroxyl", "hydrogen": [{"nearest_O_Å": 1.01, "next_O_Å": 2.33, "between_those_O_Å": 2.68, "Bader_charge_e": 0.43}], "trapped_electrons": {"of_the_highest_filled_level": "Sn with 5 O has 14% (and gains 0.69 e), Sn with 5 O has 6% (and gains 0.25 e)", "closest_of_those_metals": "Sn–Sn at 3.45 Å, against 3.38 in the perfect film"}}, "end_over_the_start_eV": {"r²SCAN": 0.87, "HSE06": 0.89, "DD-PBE0": 0.94, "HISS": 1.19, "HSE06, relaxed": 0.9}, "barrier_eV": {"HSE06": 1.11, "DD-PBE0": 1.14, "HISS": 1.3, "HSE06, relaxed": 1.13}, "barrier's_range_across_methods": {"eV": 0.22, "percent_of_their_mean": 19}, "zero-point_change_eV": -0.08, "rates": {"100 °C": {"prefactor_THz": 73.0, "log10_of_the_rate_per_second": {"r²SCAN": -0.8, "HSE06": -1.1, "DD-PBE0": -1.6, "HISS": -3.7, "HSE06, relaxed": -1.4}, "range_in_decades": 2.9, "H's_rate_over_D's": 3.0}, "250 °C": {"prefactor_THz": 31.0, "log10_of_the_rate_per_second": {"r²SCAN": 3.1, "HSE06": 2.8, "DD-PBE0": 2.5, "HISS": 1.0, "HSE06, relaxed": 2.6}, "range_in_decades": 2.1, "H's_rate_over_D's": 2.1}, "400 °C": {"prefactor_THz": 21.0, "log10_of_the_rate_per_second": {"r²SCAN": 5.2, "HSE06": 5.0, "DD-PBE0": 4.8, "HISS": 3.6, "HSE06, relaxed": 4.9}, "range_in_decades": 1.6, "H's_rate_over_D's": 1.8}}}, {"hop": "from H on metal to a hydroxyl", "saddles_on_the_way": 1, "H_moves_Å": [0.82], "film's_change": {"furthest_move": "O by 1.64 Å", "move_over_0.5_Å": "2 O and 1 In", "bonds_broken": "1 Sn–O", "bonds_made": "1 In–O and 1 Sn–O"}, "saddle": {"its_unstable_mode_moves_most": "O", "hydrogen": [{"nearest_O_Å": 1.214, "next_O_Å": 2.45, "between_those_O_Å": 2.71, "nearest_O's_metals": "Sn at 2.27 Å (6 O), In at 2.31 Å (6 O), In at 2.31 Å (5 O), Sn at 2.48 Å (5 O)", "Bader_charge_e": 0.12}], "moving_O's_metals": "Sn at 2.27 Å (6 O), In at 2.31 Å (6 O), In at 2.31 Å (5 O), Sn at 2.48 Å (5 O)", "imaginary_wavenumber_cm⁻¹": 959}, "end": {"hydrogen_is": "a hydroxyl", "hydrogen": [{"nearest_O_Å": 0.98, "next_O_Å": 2.08, "between_those_O_Å": 3.0, "nearest_O's_metals": "Sn at 2.21 Å (6 O), Sn at 2.21 Å (6 O), In at 2.48 Å (5 O)", "Bader_charge_e": 0.58}], "trapped_electrons": {"of_the_highest_filled_level": "Sn with 4 O has 21% (and gains 0.77 e), In with 4 O has 12% (and gains 0.38 e)", "closest_of_those_metals": "Sn–In at 2.85 Å, against 3.56 in the perfect film"}}, "end_over_the_start_eV": {"r²SCAN": -0.36, "HSE06": -0.43, "DD-PBE0": -0.42, "HISS": -0.34, "HSE06, relaxed": -0.4}, "barrier_eV": {"HSE06": 1.49, "DD-PBE0": 1.59, "HISS": 1.96, "HSE06, relaxed": 1.51}, "barrier's_range_across_methods": {"eV": 0.67, "percent_of_their_mean": 43}, "zero-point_change_eV": -0.13, "rates": {"100 °C": {"prefactor_THz": 920.0, "log10_of_the_rate_per_second": {"r²SCAN": -2.4, "HSE06": -5.2, "DD-PBE0": -6.5, "HISS": -11.5, "HSE06, relaxed": -5.4}, "range_in_decades": 9.0, "H's_rate_over_D's": 2.6}, "250 °C": {"prefactor_THz": 330.0, "log10_of_the_rate_per_second": {"r²SCAN": 2.1, "HSE06": 0.2, "DD-PBE0": -0.8, "HISS": -4.3, "HSE06, relaxed": 0.0}, "range_in_decades": 6.4, "H's_rate_over_D's": 1.9}, "400 °C": {"prefactor_THz": 210.0, "log10_of_the_rate_per_second": {"r²SCAN": 4.7, "HSE06": 3.2, "DD-PBE0": 2.4, "HISS": -0.3, "HSE06, relaxed": 3.0}, "range_in_decades": 5.0, "H's_rate_over_D's": 1.6}}, "notes": ["At the saddle, in HISS, two electrons are unpaired, though the structure was found without spin."]}, {"hop": "H moves among the metals", "saddles_on_the_way": 1, "H_moves_Å": [3.74], "film's_change": {"furthest_move": "O by 0.31 Å"}, "saddle": {"its_unstable_mode_moves_most": "H", "hydrogen": [{"nearest_O_Å": 2.08, "its_metals": "In at 1.70 Å (4 O)", "Bader_charge_e": -0.26}], "imaginary_wavenumber_cm⁻¹": 590}, "end": {"hydrogen_is": "H on metal", "hydrogen": [{"nearest_O_Å": 2.342, "its_metals": "Ga at 1.74 Å (5 O), In at 1.82 Å (5 O)", "Bader_charge_e": -0.44}]}, "end_over_the_start_eV": {"r²SCAN": 1.13, "HSE06": 1.21, "DD-PBE0": 1.22, "HISS": 1.31, "HSE06, relaxed": 1.22}, "barrier's_range_across_methods": {"eV": 0.17, "percent_of_their_mean": 8}, "zero-point_change_eV": -0.06, "rates": {"100 °C": {"prefactor_THz": 79.0, "log10_of_the_rate_per_second": {"r²SCAN": -13.8, "HSE06": -14.1, "DD-PBE0": -14.4, "HISS": -16.1, "HSE06, relaxed": -13.9}, "range_in_decades": 2.3, "H's_rate_over_D's": 1.7}, "250 °C": {"prefactor_THz": 59.0, "log10_of_the_rate_per_second": {"r²SCAN": -6.0, "HSE06": -6.2, "DD-PBE0": -6.4, "HISS": -7.6, "HSE06, relaxed": -6.1}, "range_in_decades": 1.6, "H's_rate_over_D's": 1.5}, "400 °C": {"prefactor_THz": 53.0, "log10_of_the_rate_per_second": {"r²SCAN": -1.7, "HSE06": -1.8, "DD-PBE0": -2.0, "HISS": -2.9, "HSE06, relaxed": -1.7}, "range_in_decades": 1.3, "H's_rate_over_D's": 1.5}}}]}], "note_on_the_runs": "A run of rough relaxations has up to four, with the time of all and the steps of the longest.", "run_times": ["rough r²SCAN relaxations of a search, in our DFT code, 9 runs (152 atoms): 594 to 1,677 s each on 4 vCPUs (AMD EPYC, AMD EPYC 9755, Intel Xeon).", "rough r²SCAN bands, with their saddles and descents, in our DFT code, 22 runs (152 atoms): 238 to 3,103 s each on 4 vCPUs (AMD EPYC, AMD EPYC 9755, Intel Xeon).", "r²SCAN saddle search and single point, in our DFT code, 4 runs (152 atoms): 182 to 430 s each on 8 vCPUs (AMD EPYC, Intel Xeon).", "single points in HSE06, DD-PBE0, HISS, with the search for lower states, in our DFT code, 3 runs (152 atoms): 810 to 970 s each on 16 vCPUs (Intel Xeon).", "HSE06 saddle search and single point, in our DFT code (152 atoms): 704 s on 16 vCPUs (AMD EPYC).", "r²SCAN relaxation and single point, in our DFT code, 3 runs (152 atoms): 148 to 324 s each on 8 vCPUs (AMD EPYC).", "single points in HSE06, DD-PBE0, HISS, with the search for lower states, in our DFT code, 3 runs (152 atoms): 39 to 180 s each on one H100.", "HSE06 relaxation and single point, in our DFT code, 3 runs (152 atoms): 445 to 507 s each on 16 vCPUs (AMD EPYC).", "the whole cell's rough r²SCAN force constants, by finite differences, in our DFT code, 4 runs (152 atoms): 3,063 to 5,061 s each on 16 vCPUs (AMD EPYC, Intel Xeon).", "HSE06 saddle search and single point, in our DFT code, 2 runs (152 atoms): 35 to 46 s each on one H100."]}